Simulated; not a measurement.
{"formula": "MnAs4S7", "space_group": "C2/m", "property": "Bader charges", "method": {"name": "r²SCAN+rVV10, with Bader's analysis of the density", "program": "our DFT code", "known_error": "In our tests on over 100 crystals, our DFT code's and VASP's mean charges of an element differed by 0.01 e in the median, and by about 0.3 e at most, in perchlorates, where our DFT code's match a calculation with all the electrons."}, "notes": ["Sites are numbered by element in the order of the structure's list, and are given only where an element's atoms differ by 0.05 e or more.", "A Bader charge is not an oxidation state: in a salt it's usually smaller, and in an alloy it also counts how the atoms share the space.", "Our own script averages the atoms' charges, and gives any maximum of the density on a bond between two like atoms of a non-metal or metalloid to those atoms.", "The remaining notes are on the crystal's structure and ground state.", "Without a U, the gap in r²SCAN+rVV10 of a compound with moments on an open d shell can be several times too narrow.", "r²SCAN+rVV10 can choose the wrong magnetic order, or give one to a crystal that really has none."], "structure": {"cell": {"a": 12.317, "b": 3.622, "c": 11.679, "beta": 106.3}, "sites": [["Mn", "2a", 0, 0, 0], ["As", "4i", 0.1268, 0, 0.4483], ["As", "4i", 0.337, 0, 0.1481], ["S", "2d", 0, 0.5, 0.5], ["S", "4i", 0.0285, 0, 0.7968], ["S", "4i", 0.2638, 0, 0.6305], ["S", "4i", 0.348, 0, 0.9562]], "relaxed_in": "r²SCAN+rVV10", "starting_structure": "a guess, made by putting other elements into another crystal's structure, and relaxing or resizing it with learned potentials"}, "values": {"mean_charges_e": {"Mn": 1.27, "As": 0.92, "S": -0.71}, "charges_of_unlike_sites_e": {"S1": -0.69, "S2": -0.7, "S3": -0.61, "S4": -0.82}, "mean_basin_volumes_Å3": {"Mn": 11.0, "As": 16.9, "S": 24.5}}, "ground_state": {"method": "r²SCAN+rVV10", "program": "our DFT code", "energy_above_hull_meV_per_atom": 66, "magnetic_order": "antiferromagnetic"}, "run_times": {"this_property": ["Our DFT code, r²SCAN+rVV10 single point with Bader charges (24 atoms, 96 k-points, spin-polarised): 54 s on 16 vCPUs (AMD EPYC)."]}}